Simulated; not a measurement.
{"formula": "Ba3ZnGa2", "space_group": "Cmmm", "property": "plasma frequency and Fermi velocity", "method": {"name": "r²SCAN", "program": "The DFT code and BoltzTraP2 26.3.1", "known_error": "In our tests on 28 metals, its plasma frequencies missed the measured ones by 13% in the median and were mostly too high, most of all in the magnets Fe and FeSn, at 1.7 and 2.6 times the measured."}, "notes": ["BoltzTraP2 interpolated the bands from 456 irreducible k-points. The sums over the Fermi surface are at 300 K, without spin–orbit coupling. The plasma frequency is Drude's, unscreened. All electrons are taken to have one mean free path λ, which isn't calculated. Correlations that make electrons heavier are left out."], "values": {"plasma_frequency_eV": 3.95, "rms_fermi_velocity_1e5_m_per_s": 5.2, "resistivity_times_mean_free_path_1e-16_ohm_m2": 17.8, "lowest_plasma_frequency_eV": 3.47, "highest_plasma_frequency_eV": 4.38, "resistivity_times_mean_free_path_along_best_axis_1e-16_ohm_m2": 14.5, "resistivity_times_mean_free_path_along_worst_axis_1e-16_ohm_m2": 26.0}, "structure": {"cell": {"a": 5.756, "b": 17.287, "c": 4.085}, "sites": [["Ba", "2a", 0, 0, 0], ["Ba", "4i", 0, 0.3333, 0], ["Zn", "2c", 0.5, 0, 0.5], ["Ga", "4j", 0, 0.1684, 0.5]], "relaxed_in": "r²SCAN", "starting_structure": "a guess, made by putting other elements into a known structure and scaling its cell"}, "ground_state": {"method": "r²SCAN", "program": "dft", "energy_above_hull_meV_per_atom": 103, "magnetic_order": "none"}, "notes_on_the_results": {"notes": ["The plasma frequency is 4.38 eV along c, 3.93 along a and 3.47 along b, with a root mean square of 3.95. On their own k-mesh, these sums have 0.75 states per eV and atom at the Fermi level.", "The resistivity times λ is 14.5 × 10⁻¹⁶ Ω m² along c, 16.5 along a and 26.0 along b, with a harmonic mean of 17.8."]}, "run_times": {"this_property": ["r²SCAN single point with band energies (6 atoms, 240 k-points, bands at 79 k-points): 16 s on 4 vCPUs (AMD EPYC).", "r²SCAN single point with band energies, 4 runs (6 atoms, 240 k-points): from 8 s (bands at 190 k-points) to 12 s (bands at 320 k-points) on 16 vCPUs (AMD EPYC), summing to 40 s.", "BoltzTraP2, band interpolation and Boltzmann transport, 3 runs (6 atoms, 7 bands): from 6 s (190 irreducible k-points) to 10 s (456 irreducible k-points) on 4 vCPUs (AMD EPYC), summing to 23 s.", "Together these used 13 vCPU-minutes."]}}